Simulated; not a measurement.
{"title": "Ordered monolayers of R–PO(OH)₂ (R = octyl) on bare θ-TaN(0001), ending in Ta", "method": "Plane-wave PAW DFT in VASP 6.6.1, at 0 K with no vibrations. rev-vdW-DF2 relaxed the structures, and r²SCAN+rVV10, optB88-vdW and BEEF-vdW are single points on those. The three vdW-DFs use VASP's recommended PAW datasets at 500 eV, and r²SCAN+rVV10 harder ones at 600 eV. The single points have real-space projectors, a dipole correction and on a metal a finer mesh of k-points than the relaxations. Smearing is Gaussian, of 0.15 eV on a metal and otherwise 0.03, and energies are extrapolated to none. At each density, rigid molecules with extended chains were packed from random starts, the learned potential PET-MAD-S with D3 relaxed and varied the best of those, and DFT relaxed the lowest few. The free molecule is the lowest of up to four conformers, with its chain extended. A second search on the potential began from the lowest arrangements of the heads and their protons that it had found with ethyl tails. Where a layer seemed to lie too high it had a further start, which was built from a like layer with another tail or on a like face, or came from a longer search on the potential.", "known_errors": "This kind of calculation missed our marks against measured monolayers, each of which was compared at its measured density, or else at the one with the lowest energy per molecule. For 33 layers the change of work function was off by 0.5 to 0.6 eV (69 to 87%, by the functional), mostly too negative, which is about as poor as guessing one value. Only 8 of those were measured from a clean face, and there rev-vdW-DF2 was off by 0.4 eV (56%). The tilts of 22 were off by 23° (109%), mostly too large. The thicknesses of 13 were off by 18%, and the densities of 18 by 19%, both mostly too small. The energies are unchecked. A second, harder search of 55 random layers found a packing over 0.1 eV lower for 3 of them, by up to 0.3 eV (16%). It moved their changes of work function, which depend strongly on the packing, by about 0.14 eV (12%) on average, and by up to 1.6 eV. Finer k-points moved 16 layers' energies by at most 0.02 eV (0.3% on average). The layer is a perfect crystal with at most three molecules in its cell, on a flat face. So small a cell can space the heads unevenly, which overstates a layer's crowding. A real layer has disordered chains, domains and pinholes, and may rebuild the face, as thiolates do on Cu, Ag and Au by binding adatoms. The search started from the stated form of the head, with acidic protons free to move, so another form may be lower. No barrier to forming the layer, or to its falling apart, was calculated. The energies leave out the entropy that a gas loses on binding, and any solvent, so they don't by themselves say which density forms. ", "face": {"name": "bare θ-TaN(0001), ending in Ta", "made": "The slab was cut from the bulk crystal, with 7 atomic layers, and Ta outermost on both sides. The lowest 3 are held at the bulk's places. It keeps the lattice constants of r²SCAN+rVV10, and was relaxed again in each layer's own cell.", "caveat": "θ-TaN has the structure of WC, and isn't the usual hexagonal phase, ε. Barrier films are mostly cubic or amorphous.", "known_error": "The values are for the face as it was prepared, unless a doubt says otherwise."}, "molecule": {"formula": "C₈H₁₉O₃P", "smiles": "OP(=O)(O)CCCCCCCC", "R": "octyl"}, "equation": "R–PO(OH)₂ → RPO₃H* + ½ H₂", "notation": "* marks what is on the face, and a negative energy is downhill from the clean face and the gas. A tilt is from the face's normal, and the thickness runs from the clean face's highest atom to each molecule's highest, both other than H, and is averaged over the cell's molecules. The change of work function is that of the vacuum level over the face, against that under the slab.", "layers": [{"molecules_per_nm²": 4.48, "area_per_molecule_Å²": 22.3, "molecules_in_the_cell": 1, "k_points": "9×9", "energy_per_area_in_rev-vdW-DF2_eV_per_nm²": -16.5, "work_function_of_the_clean_slab_eV": {"rev-vdW-DF2": 5.31, "r²SCAN+rVV10": 5.25, "optB88-vdW": 5.27, "BEEF-vdW": 5.26}, "tilt_of_each_tail_degrees": [39], "thickness_Å": 11.2, "gauche_bonds_within_the_cell's_tails": 0, "each_molecule's_bonds_to_the_face_Å": ["O–Ta 2.17, O–Ta 2.18, O–Ta 2.36"], "packings_relaxed_with_the_potential": 227, "DFT's_other_packings_above_it_eV_per_molecule": [0.02, 0.08]}, {"molecules_per_nm²": 3.84, "area_per_molecule_Å²": 26.0, "molecules_in_the_cell": 2, "k_points": "4×8", "energy_per_area_in_rev-vdW-DF2_eV_per_nm²": -15.1, "work_function_of_the_clean_slab_eV": {"rev-vdW-DF2": 5.29, "r²SCAN+rVV10": 5.24, "optB88-vdW": 5.26, "BEEF-vdW": 5.25}, "tilt_of_each_tail_degrees": [46, 48], "thickness_Å": 9.9, "gauche_bonds_within_the_cell's_tails": 0, "each_molecule's_bonds_to_the_face_Å": ["O–Ta 2.05, O–Ta 2.09, O–Ta 2.10"], "packings_relaxed_with_the_potential": 240, "DFT's_other_packings_above_it_eV_per_molecule": [0.31], "doubts": ["Some of these results are doubtful; see the notes after them."], "notes_on_the_results": {"doubts": ["A head's P has sunk onto the metal, and one of its P–O bonds has stretched to 1.91 Å. So it's no plain phosphonate, and its dipole is unlike that form's.", "Another packing fell 0.55 eV a molecule lower in rev-vdW-DF2, as an acidic H went to a metal atom, or came free, so this layer may not last.", "A proton has passed between the cell's heads, which hold 0 and 2 acidic H, so the equation gives only their average form."]}}, {"molecules_per_nm²": 3.36, "area_per_molecule_Å²": 29.7, "molecules_in_the_cell": 1, "k_points": "7×8", "energy_per_area_in_rev-vdW-DF2_eV_per_nm²": -11.7, "work_function_of_the_clean_slab_eV": {"rev-vdW-DF2": 5.3, "r²SCAN+rVV10": 5.24, "optB88-vdW": 5.26, "BEEF-vdW": 5.25}, "tilt_of_each_tail_degrees": [54], "thickness_Å": 9.4, "gauche_bonds_within_the_cell's_tails": 0, "packings_relaxed_with_the_potential": 236, "DFT's_other_packings_above_it_eV_per_molecule": [0.07], "doubts": ["Some of these results are doubtful; see the notes after them."], "notes_on_the_results": {"doubts": ["Another packing fell 1.68 eV a molecule lower in rev-vdW-DF2, as an acidic H went to a metal atom, or came free, so this layer may not last."]}}], "between_the_densities": {"molecules_per_nm²_with_the_lowest_energy_per_molecule": {"rev-vdW-DF2": 3.84, "r²SCAN+rVV10": 3.84, "optB88-vdW": 3.84, "BEEF-vdW": 3.84}, "one_density_is_within_0.05_eV_of_the_lowest_in_every_method": true, "note": "An added molecule's energy is a small difference between two layers, which magnifies their errors several times."}, "structure_of_one_layer": {"molecules_per_nm²": 4.48, "cell_Å": [[2.537, 4.395, 0.0], [-5.075, 0.0, 0.0], [0.0, 0.0, 42.0]], "atoms_Å": ["Ta -2.54 1.47 1.00 held", "N -1.69 2.93 2.44 held", "Ta -2.54 1.47 3.88 held", "N -1.69 2.93 5.33", "Ta -2.54 1.47 6.78", "N -1.69 2.93 8.21", "Ta -2.53 1.46 9.72", "Ta 0.00 0.00 1.00 held", "N 0.85 1.47 2.44 held", "Ta 0.00 0.00 3.88 held", "N 0.85 1.46 5.33", "Ta -0.00 0.00 6.79", "N 0.85 1.46 8.21", "Ta 0.00 0.00 9.74", "Ta 0.00 2.93 1.00 held", "N -1.69 0.00 2.44 held", "Ta 0.00 2.93 3.88 held", "N -1.69 0.00 5.33", "Ta -0.00 2.93 6.78", "N -1.69 0.00 8.21", "Ta -0.00 2.93 9.65", "O 2.55 1.25 11.88", "P 1.63 0.11 12.36", "O 0.17 0.09 11.91", "O 2.33 -1.35 12.00", "C 1.73 0.16 14.16", "C 1.27 1.49 14.77", "C 1.81 1.68 16.19", "C 1.42 3.01 16.84", "C 2.04 3.21 18.22", "C 1.66 4.54 18.87", "C 2.31 4.75 20.24", "C 1.91 6.07 20.89", "H 1.67 -2.10 12.11", "H 2.80 -0.01 14.39", "H 1.17 -0.69 14.58", "H 0.17 1.55 14.76", "H 1.63 2.32 14.13", "H 2.91 1.60 16.17", "H 1.46 0.84 16.83", "H 0.32 3.08 16.91", "H 1.73 3.84 16.17", "H 1.74 2.37 18.88", "H 3.14 3.14 18.13", "H 1.95 5.37 18.20", "H 0.56 4.60 18.97", "H 3.41 4.70 20.14", "H 2.03 3.91 20.91", "H 2.39 6.21 21.87", "H 0.82 6.12 21.05", "H 2.19 6.93 20.26"]}, "run_times": ["rev-vdW-DF2 relaxation of a molecule in VASP, with the learned potential PET-MAD-S choosing the steps, 4 runs (31 atoms): 406 to 775 s each on 32 vCPUs (AMD EPYC).", "single points of a molecule in VASP, in rev-vdW-DF2, optB88-vdW, BEEF-vdW (31 atoms): 419 s on 32 vCPUs (AMD EPYC).", "single points of a molecule in VASP, in r²SCAN+rVV10 (31 atoms): 472 s on 32 vCPUs (AMD EPYC).", "rev-vdW-DF2 relaxation of a molecule in VASP, with the learned potential PET-MAD-S choosing the steps (2 atoms): 160 s on 8 vCPUs (AMD EPYC).", "single points of a molecule in VASP, in rev-vdW-DF2, optB88-vdW, BEEF-vdW (2 atoms): 206 s on 8 vCPUs (AMD EPYC).", "single points of a molecule in VASP, in r²SCAN+rVV10 (2 atoms): 183 s on 8 vCPUs (AMD EPYC).", "search over packings with the learned potential PET-MAD-S and D3, 12 runs (33 to 58 atoms): 137 to 456 s each on 16 vCPUs (AMD EPYC, Intel Xeon).", "rev-vdW-DF2 relaxation in VASP, with the learned potential PET-MAD-S choosing the steps, 10 runs (51 to 109 atoms): 848 to 7,737 s each on 32 vCPUs (AMD EPYC, Intel Xeon).", "rev-vdW-DF2 relaxation in VASP, with the learned potential PET-MAD-S choosing the steps, 8 runs (21 to 49 atoms): 993 to 2,890 s each on 16 vCPUs (AMD EPYC).", "single points in VASP, in rev-vdW-DF2, optB88-vdW, BEEF-vdW, 3 runs (51 to 109 atoms): 1,590 to 4,943 s each on 32 vCPUs (AMD EPYC, Intel Xeon).", "single points in VASP, in r²SCAN+rVV10, 6 runs (21 to 109 atoms): 2,293 to 9,909 s each on 32 vCPUs (AMD EPYC, Intel Xeon).", "single points in VASP, in rev-vdW-DF2, with spin, 3 runs (51 to 109 atoms): 819 to 1,254 s each on 32 vCPUs (AMD EPYC, Intel Xeon).", "single points in VASP, in rev-vdW-DF2, optB88-vdW, BEEF-vdW, 3 runs (21 to 49 atoms): 1,378 to 3,181 s each on 16 vCPUs (AMD EPYC).", "search over packings with the learned potential PET-MAD-S and D3, 7 runs (73 to 109 atoms): 330 to 1,025 s each on 32 vCPUs (AMD EPYC, Intel Xeon)."]}